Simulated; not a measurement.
{"material": "P-4m2 Ga₂AsP(100) [zincblende (110)] on F-43m BAs(110)", "family": "junctions of semiconductors and insulators", "design": {"substrate": "BAs", "film": "Ga2AsP", "fit": 1}, "method": "One abrupt interface between two stoichiometric slabs in vacuum, at 0 K, with the film strained to the substrate. Indices are on the axes of each space group's standard setting. Each crystal was relaxed beforehand in r²SCAN+rVV10 in VASP. The learned potential PET-MAD ranked its faces and endings, and with D3 chose the arrangement, and but for magnetic metals and some other magnets set the film's thinning and inner displacements and each slab's far face, which DFT holds as they are. r²SCAN+rVV10 in our DFT code (PAW, 480 eV, dipole correction) relaxed up to 6 Å on each side of the interface, and the same atoms of each slab alone, for up to three pairs of endings. The values are those of the pair with the highest work of separation less the cost of its two cuts, which is the potential's less what the bare slabs gain in DFT. Band edges are those of the unstrained bulk crystals in HSE06, plus any spin–orbit shift from r²SCAN in VASP, lined up by the atoms' potentials in each slab's middle, and followed to the interface along any field there.", "check_against_measurements": {"summary": "The valence offsets were compared with published measurements on 103 pairs, whatever face was measured, and the conduction offsets on 40, many of them derived from measured gaps. They were 0.91 and 0.93 eV off (root mean square). Half of the valence offsets were within 0.38 eV, but 19 missed by over 1 eV, and the worst by 3.9 eV. Sorted afterwards, those with a face that is said to be made neutral by a partly filled plane, or with a warning of a field, did no better than predicting no change, and those with a gap of over 6 eV were about 1.2 eV off. The work and the dipole are unchecked. About a fifth of the library was added after this comparison: most of its magnets, ordered alloys and semimetals, every crystal of over 24 atoms, and those with Pr, Nd or a noble gas.", "properties": {"valence offset": {"bar": "missed, with a mean error in a change of 0.92 eV, against a bar of 0.35 and 1.76 for predicting no change", "least_change_taken_as_resolved": "0.95 eV"}, "conduction offset": {"bar": "missed, with a mean error in a change of 0.70 eV, against a bar of 0.35 and 1.42 for predicting no change", "least_change_taken_as_resolved": "0.95 eV"}}}, "known_limit": "Our DFT code often warns that a k-mesh, which is shifted off Γ, lacks the crystal's symmetry. For 107 bulk crystals with that warning, the HSE06 gaps were within 0.1 eV of VASP's. Its effect on the slabs is untested.", "warnings": ["Under this face, Ga₂AsP's ordered cell has planes with unlike shares of As and P, where a random alloy's are alike. So its bare levels and the values belong to this ordering and ending, and needn't be the alloy's.", "Ga₂AsP is a small ordered cell, which stands for a crystal whose mixed atoms are usually disordered. Its gap and band edges may differ from a random one's by a few tenths of an eV.", "Nothing tests how far the two crystals would react in time, or whether this interface could be grown. Other faces, endings or oxygen contents can give very different values."], "substrate": {"formula": "BAs", "space_group": "F-43m", "lattice_lengths_A": [4.78, 4.78, 4.78], "face": "(110)", "cells_in_the_ending": 1, "outer_planes_before_relaxing": "BAs, BAs at 1.7 Å", "on_the_relaxed_bare_face": "each element's outermost atom lies at a depth of 0.0 Å for As and 0.5 Å for B", "hse06_gap_eV": 1.75, "r2scan_rvv10_gap_without_spin_orbit_coupling_eV": 1.34, "spin_orbit_coupling_included": true, "bare_ionisation_energy_eV": 5.45, "bare_electron_affinity_eV": 3.69}, "film": {"formula": "Ga2AsP", "space_group": "P-4m2", "lattice_lengths_A": [3.912, 3.912, 5.561], "face": "(100)", "cells_in_the_ending": 1, "outer_planes_before_relaxing": "GaP, GaAs at 2.0 Å", "on_the_relaxed_bare_face": "each element's outermost atom lies at a depth of 0.0 Å for P, 0.5 Å for Ga and 2.1 Å for As", "note": "The lattice lengths are the unstrained crystal's, and the bare levels the strained film's.", "hse06_gap_eV": 1.76, "r2scan_rvv10_gap_without_spin_orbit_coupling_eV": 1.45, "spin_orbit_coupling_included": true, "bare_ionisation_energy_eV": 5.38, "bare_electron_affinity_eV": 3.62}, "fit": "3 cells of Ga₂AsP(100) on 4 of BAs(110), with [011] along [1-10], in 64.6 Å² and 184 atoms; the film is strained by −0.2% and −0.7% in the plane and +0.4% along its normal", "values": {"valence_offset_eV": -0.4, "conduction_offset_eV": -0.4, "work_of_separation_J_per_m2": 1.33, "shortest_distance_across_A": 1.98, "interface_dipole_eV": -0.47, "alignment": "staggered (type II), with the lower conduction edge in Ga₂AsP and the higher valence edge in BAs"}, "standard_errors": {}, "definitions": {"valence_offset_eV": "The film's valence edge less the substrate's.", "conduction_offset_eV": "The film's conduction edge less the substrate's.", "work_of_separation_J_per_m2": "The energy to part the interface into two relaxed slabs, with the film still strained.", "shortest_distance_across_A": "The shortest distance between an atom of the substrate and one of the film.", "interface_dipole_eV": "How far joining raises the film's levels against the substrate's, from where a common vacuum level puts them."}, "search": ["the learned potential PET-MAD, with D3's dispersion, relaxed 32 placings of 2 pairs of endings, and has a work of separation of 1.33 J/m² for this one", "BAs ends, before relaxing and in one cell of its face, in BAs, BAs at 1.7 Å", "Ga₂AsP ends, before relaxing and in one cell of its face, in GaP, GaAs at 2.0 Å", "Ga₂AsP's indices are on its ordered cell's axes, and its (100) is the (110) face of its parent zincblende"], "other_endings": ["in the same DFT with Ga₂AsP ending in GaAs, GaP at 2.0 Å, which ranks 0.16 J/m² behind: valence offset −0.48 eV, conduction offset −0.48 eV, dipole −0.58 eV and work of separation 1.17 J/m², with a bare ionisation energy of 5.36 eV for Ga₂AsP and Ga–B nearest across (its joined cell's furthest atom, of Ga, moved 0.78 Å)"], "bonding": "shortest distance across 1.98 Å (P–B, the film's atom first); contacts within 1.17 times their covalent radii and 0.7 Å of both atoms' shortest: P–B 3.1 per nm² at 1.98 Å, Ga–B 3.1 per nm² at 2.03–2.19 Å, P–As 1.5 per nm² at 2.31 Å, Ga–As 3.1 per nm² at 2.42–2.54 Å", "structure": {"cell_A": [[6.761, 0.0, 0.0], [0.0, 9.561, 0.0], [0.0, 0.0, 60.48]], "symbols": "B As B As B As B As B As B As B As B As B As B As B As B As B As B As B As B As B As B As B As B As B As B As B As B As B As B As B As B As B As B As B As B As B As B As B As B As B As B As B As B As B As B As B As B As B As B As B As B As B As B As B As B As B As B As B As B As Ga As Ga P Ga As Ga P Ga As Ga P Ga As Ga P Ga As Ga P Ga As Ga P Ga As Ga P Ga As Ga P Ga As Ga P Ga As Ga P Ga As Ga P Ga As Ga P Ga As Ga P Ga As Ga P Ga As Ga P Ga As Ga P Ga As Ga P Ga As Ga P", "substrate_atoms": 112, "positions_from_the_learned_potential_A": [[1.69, 2.12, 7.86], [6.76, 1.12, 7.33], [6.76, 4.78, 9.16], [1.69, 3.61, 9.17], [1.69, 2.38, 10.87], [0.0, 1.19, 10.86], [0.0, 0.0, 12.55], [1.69, 3.59, 12.55], [1.69, 2.39, 14.24], [0.0, 1.2, 14.24], [0.0, 0.0, 15.93], [1.69, 3.59, 15.93], [1.69, 2.39, 17.62], [0.0, 1.2, 17.62], [0.0, 4.78, 19.31], [1.69, 3.59, 19.31], [1.69, 2.39, 21.0], [0.0, 1.2, 21.0], [0.0, 0.0, 22.69], [1.69, 3.59, 22.69], [1.69, 2.39, 24.38], [0.0, 1.2, 24.38], [0.02, 0.03, 26.08], [1.68, 3.56, 26.07], [1.73, 2.42, 27.82], [0.02, 1.18, 27.82], [6.6, 9.41, 29.39], [1.9, 3.76, 29.42], [1.69, 6.9, 7.86], [6.76, 5.9, 7.33], [6.76, 9.56, 9.16], [1.69, 8.39, 9.17], [1.69, 7.16, 10.87], [0.0, 5.97, 10.86], [0.0, 4.78, 12.55], [1.69, 8.37, 12.55], [1.69, 7.17, 14.24], [0.0, 5.98, 14.24], [0.0, 4.78, 15.93], [1.69, 8.37, 15.93], [1.69, 7.17, 17.62], [0.0, 5.98, 17.62], [0.0, 9.56, 19.31], [1.69, 8.37, 19.31], [1.69, 7.17, 21.0], [0.0, 5.98, 21.0], [0.0, 4.78, 22.69], [1.69, 8.37, 22.69], [1.69, 7.17, 24.38], [0.0, 5.98, 24.38], [6.74, 4.73, 26.04], [1.7, 8.4, 26.04], [1.66, 7.1, 27.61], [6.75, 5.97, 27.65], [0.23, 4.93, 29.44], [1.43, 8.1, 29.34], [5.07, 2.12, 7.86], [3.38, 1.12, 7.33], [3.38, 4.78, 9.16], [5.07, 3.61, 9.17], [5.07, 2.38, 10.87], [3.38, 1.19, 10.86], [3.38, 0.0, 12.55], [5.07, 3.59, 12.55], [5.07, 2.39, 14.24], [3.38, 1.2, 14.24], [3.38, 0.0, 15.93], [5.07, 3.59, 15.93], [5.07, 2.39, 17.62], [3.38, 1.2, 17.62], [3.38, 4.78, 19.31], [5.07, 3.59, 19.31], [5.07, 2.39, 21.0], [3.38, 1.2, 21.0], [3.38, 0.0, 22.69], [5.07, 3.59, 22.69], [5.07, 2.39, 24.38], [3.38, 1.2, 24.38], [3.39, 0.02, 26.1], [5.05, 3.54, 26.1], [5.09, 2.33, 27.86], [3.34, 1.16, 27.88], [3.16, 9.37, 29.56], [5.25, 3.76, 29.4], [5.07, 6.9, 7.86], [3.38, 5.9, 7.33], [3.38, 9.56, 9.16], [5.07, 8.39, 9.17], [5.07, 7.16, 10.87], [3.38, 5.97, 10.86], [3.38, 4.78, 12.55], [5.07, 8.37, 12.55], [5.07, 7.17, 14.24], [3.38, 5.98, 14.24], [3.38, 4.78, 15.93], [5.07, 8.37, 15.93], [5.07, 7.17, 17.62], [3.38, 5.98, 17.62], [3.38, 9.56, 19.31], [5.07, 8.37, 19.31], [5.07, 7.17, 21.0], [3.38, 5.98, 21.0], [3.38, 4.78, 22.69], [5.07, 8.37, 22.69], [5.07, 7.17, 24.38], [3.38, 5.98, 24.38], [3.37, 4.75, 26.03], [5.09, 8.41, 26.04], [5.05, 7.21, 27.67], [3.41, 6.02, 27.62], [3.59, 4.98, 29.31], [4.88, 8.28, 29.43], [4.03, 8.94, 52.41], [6.12, 0.29, 53.15], [0.38, 9.13, 51.02], [2.6, 0.39, 50.87], [3.71, 9.17, 48.91], [6.01, 0.37, 48.97], [0.38, 9.14, 46.98], [2.6, 0.39, 46.98], [3.68, 9.17, 45.01], [5.97, 0.38, 45.02], [0.38, 9.14, 43.05], [2.6, 0.39, 43.05], [3.68, 9.17, 41.09], [5.97, 0.38, 41.09], [0.38, 9.14, 39.12], [2.6, 0.39, 39.12], [3.68, 9.17, 37.16], [5.97, 0.38, 37.16], [0.42, 9.07, 35.25], [2.6, 0.4, 35.22], [3.66, 9.19, 33.26], [5.98, 0.32, 33.33], [0.37, 0.37, 31.28], [2.71, 0.56, 31.34], [6.29, 2.56, 52.41], [1.62, 3.47, 53.15], [2.63, 2.76, 51.02], [4.86, 3.58, 50.87], [5.96, 2.8, 48.91], [1.5, 3.56, 48.97], [2.64, 2.77, 46.98], [4.86, 3.58, 46.98], [5.93, 2.8, 45.01], [1.47, 3.57, 45.02], [2.64, 2.77, 43.05], [4.86, 3.58, 43.05], [5.93, 2.8, 41.09], [1.47, 3.57, 41.09], [2.64, 2.77, 39.12], [4.86, 3.58, 39.12], [5.93, 2.8, 37.16], [1.47, 3.57, 37.16], [2.66, 2.76, 35.26], [4.84, 3.61, 35.25], [5.97, 2.72, 33.4], [1.44, 3.58, 33.37], [2.69, 2.84, 31.5], [4.82, 3.73, 31.67], [1.78, 5.75, 52.41], [3.87, 6.66, 53.15], [4.89, 5.95, 51.02], [0.35, 6.76, 50.87], [1.45, 5.99, 48.91], [3.76, 6.75, 48.97], [4.89, 5.95, 46.98], [0.35, 6.77, 46.98], [1.43, 5.99, 45.01], [3.72, 6.76, 45.02], [4.89, 5.95, 43.05], [0.35, 6.77, 43.05], [1.43, 5.99, 41.09], [3.72, 6.76, 41.09], [4.89, 5.95, 39.12], [0.35, 6.77, 39.12], [1.43, 5.99, 37.16], [3.72, 6.76, 37.16], [4.86, 5.98, 35.13], [0.34, 6.73, 35.1], [1.4, 5.97, 33.06], [3.67, 6.81, 33.12], [4.47, 6.24, 30.89], [0.33, 6.33, 30.86]], "relaxed_positions_A": [[1.69, 2.12, 7.86], [6.76, 1.12, 7.33], [6.76, 4.78, 9.16], [1.69, 3.61, 9.17], [1.69, 2.38, 10.87], [0.0, 1.19, 10.86], [0.0, 0.0, 12.55], [1.69, 3.59, 12.55], [1.69, 2.39, 14.24], [0.0, 1.2, 14.24], [0.0, 0.0, 15.93], [1.69, 3.59, 15.93], [1.69, 2.39, 17.62], [0.0, 1.2, 17.62], [0.0, 4.78, 19.31], [1.69, 3.59, 19.31], [1.69, 2.39, 21.0], [0.0, 1.2, 21.0], [0.0, 0.0, 22.69], [1.69, 3.59, 22.69], [1.69, 2.39, 24.38], [0.0, 1.2, 24.38], [0.01, 0.04, 26.08], [1.69, 3.57, 26.08], [1.73, 2.43, 27.82], [0.02, 1.19, 27.82], [6.61, 9.44, 29.4], [1.92, 3.76, 29.44], [1.69, 6.9, 7.86], [6.76, 5.9, 7.33], [6.76, 9.56, 9.16], [1.69, 8.39, 9.17], [1.69, 7.16, 10.87], [0.0, 5.97, 10.86], [0.0, 4.78, 12.55], [1.69, 8.37, 12.55], [1.69, 7.17, 14.24], [0.0, 5.98, 14.24], [0.0, 4.78, 15.93], [1.69, 8.37, 15.93], [1.69, 7.17, 17.62], [0.0, 5.98, 17.62], [0.0, 9.56, 19.31], [1.69, 8.37, 19.31], [1.69, 7.17, 21.0], [0.0, 5.98, 21.0], [0.0, 4.78, 22.69], [1.69, 8.37, 22.69], [1.69, 7.17, 24.38], [0.0, 5.98, 24.38], [6.74, 4.74, 26.05], [1.69, 8.4, 26.05], [1.66, 7.11, 27.63], [6.75, 5.98, 27.68], [0.24, 4.92, 29.47], [1.45, 8.13, 29.36], [5.07, 2.12, 7.86], [3.38, 1.12, 7.33], [3.38, 4.78, 9.16], [5.07, 3.61, 9.17], [5.07, 2.38, 10.87], [3.38, 1.19, 10.86], [3.38, 0.0, 12.55], [5.07, 3.59, 12.55], [5.07, 2.39, 14.24], [3.38, 1.2, 14.24], [3.38, 0.0, 15.93], [5.07, 3.59, 15.93], [5.07, 2.39, 17.62], [3.38, 1.2, 17.62], [3.38, 4.78, 19.31], [5.07, 3.59, 19.31], [5.07, 2.39, 21.0], [3.38, 1.2, 21.0], [3.38, 0.0, 22.69], [5.07, 3.59, 22.69], [5.07, 2.39, 24.38], [3.38, 1.2, 24.38], [3.39, 0.02, 26.11], [5.05, 3.54, 26.1], [5.09, 2.34, 27.86], [3.33, 1.16, 27.88], [3.16, 9.39, 29.57], [5.26, 3.75, 29.42], [5.07, 6.9, 7.86], [3.38, 5.9, 7.33], [3.38, 9.56, 9.16], [5.07, 8.39, 9.17], [5.07, 7.16, 10.87], [3.38, 5.97, 10.86], [3.38, 4.78, 12.55], [5.07, 8.37, 12.55], [5.07, 7.17, 14.24], [3.38, 5.98, 14.24], [3.38, 4.78, 15.93], [5.07, 8.37, 15.93], [5.07, 7.17, 17.62], [3.38, 5.98, 17.62], [3.38, 9.56, 19.31], [5.07, 8.37, 19.31], [5.07, 7.17, 21.0], [3.38, 5.98, 21.0], [3.38, 4.78, 22.69], [5.07, 8.37, 22.69], [5.07, 7.17, 24.38], [3.38, 5.98, 24.38], [3.38, 4.76, 26.04], [5.09, 8.41, 26.05], [5.05, 7.22, 27.69], [3.41, 6.02, 27.64], [3.6, 5.0, 29.35], [4.9, 8.31, 29.46], [4.03, 8.9, 52.44], [6.12, 0.25, 53.18], [0.38, 9.1, 51.04], [2.6, 0.35, 50.9], [3.71, 9.14, 48.94], [6.01, 0.34, 49.0], [0.38, 9.1, 47.01], [2.6, 0.36, 47.01], [3.68, 9.14, 45.04], [5.97, 0.35, 45.04], [0.38, 9.1, 43.08], [2.6, 0.36, 43.08], [3.68, 9.14, 41.11], [5.97, 0.35, 41.12], [0.38, 9.1, 39.15], [2.6, 0.36, 39.15], [3.68, 9.14, 37.19], [5.97, 0.35, 37.19], [0.43, 9.04, 35.28], [2.61, 0.37, 35.24], [3.66, 9.15, 33.28], [5.99, 0.26, 33.35], [0.37, 0.44, 31.28], [2.72, 0.54, 31.36], [6.29, 2.53, 52.44], [1.62, 3.44, 53.18], [2.63, 2.72, 51.04], [4.86, 3.54, 50.9], [5.96, 2.76, 48.94], [1.5, 3.52, 49.0], [2.64, 2.73, 47.01], [4.86, 3.54, 47.01], [5.93, 2.76, 45.04], [1.47, 3.53, 45.04], [2.64, 2.73, 43.08], [4.86, 3.54, 43.08], [5.93, 2.76, 41.11], [1.47, 3.53, 41.12], [2.64, 2.73, 39.15], [4.86, 3.54, 39.15], [5.93, 2.76, 37.19], [1.47, 3.53, 37.19], [2.66, 2.73, 35.28], [4.84, 3.57, 35.27], [5.96, 2.66, 33.42], [1.42, 3.55, 33.39], [2.7, 2.83, 31.53], [4.83, 3.68, 31.69], [1.78, 5.71, 52.44], [3.87, 6.63, 53.18], [4.89, 5.91, 51.04], [0.35, 6.73, 50.9], [1.45, 5.95, 48.94], [3.76, 6.71, 49.0], [4.89, 5.92, 47.01], [0.35, 6.73, 47.01], [1.43, 5.95, 45.04], [3.72, 6.72, 45.04], [4.89, 5.92, 43.08], [0.35, 6.73, 43.08], [1.43, 5.95, 41.11], [3.72, 6.72, 41.12], [4.89, 5.92, 39.15], [0.35, 6.73, 39.15], [1.43, 5.95, 37.19], [3.72, 6.72, 37.19], [4.86, 5.94, 35.15], [0.35, 6.7, 35.15], [1.38, 5.95, 33.09], [3.67, 6.77, 33.15], [4.5, 6.26, 30.91], [0.3, 6.29, 30.9]], "largest_force_eV_per_A": 0.02}, "run_times": ["structure search with the learned potential PET-MAD and D3 (184 atoms): 446 s on 16 vCPUs (AMD EPYC).", "r²SCAN+rVV10 potentials and edges of a bulk crystal in our DFT code, 2 runs (2 to 4 atoms): 4 to 7 s each on 16 vCPUs (AMD EPYC, Intel Xeon).", "HSE06 band edges of a bulk crystal in our DFT code, 2 runs (2 to 4 atoms): 6 to 8 s each on 16 vCPUs (AMD EPYC, Intel Xeon).", "r²SCAN+rVV10 relaxation of a slab in our DFT code, 5 runs (72 to 184 atoms): 74 to 747 s each on 16 vCPUs (AMD EPYC, Intel Xeon).", "r²SCAN+rVV10 single point of a slab in our DFT code, 5 runs (72 to 184 atoms): 47 to 261 s each on 16 vCPUs (AMD EPYC, Intel Xeon)."]}